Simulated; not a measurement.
{"series": "OH replaced by X (0.8 per nm², or 1/6 for each (1×1) cell of the unreconstructed face), on hydroxylated rutile SnO₂(110), with 4.7 terminal OH and 4.7 bridging OH per nm²", "what_changes": "the halogen X", "about": "These values are gathered from the members' own records, and the series may have further members that aren't given here. A pair of members is compared in the methods that have both. The methods disagree on it if two put it in opposite orders, each by more than any stated margin, and it's otherwise too close to tell if one is within that margin. Signs are counted likewise. A percentage is null where the mean size is within the margin. Agreement between methods doesn't show that they're right.", "quantities": [{"quantity": "the mean energy of OH(surface) + HX(g) → X(surface) + H₂O(g), in eV", "methods_and_checks": ["r²SCAN+rVV10, on the lowest structures that a search on learned potentials and DFT's relaxations found. A mean or a change counts from the starting surface. RPBE, rev-vdW-DF2 and HSE06 are single points on the r²SCAN+rVV10 structures and lattice, and of those only rev-vdW-DF2 has dispersion. The cell keeps the untreated lattice, so a modified layer can be strained. Energies have no zero-point, thermal or spin–orbit terms, and none is a barrier. These values haven't been checked against measurements."], "members": [{"member": "F", "note": "The added atoms lie on the surface, and break none of its back bonds.", "r²SCAN+rVV10": -0.23, "RPBE": -0.31, "rev-vdW-DF2": -0.19, "HSE06": -0.25}, {"member": "Cl", "note": "The added atoms lie on the surface, and break none of its back bonds.", "r²SCAN+rVV10": -0.38, "RPBE": -0.3, "rev-vdW-DF2": -0.35, "HSE06": -0.39}, {"member": "Br", "note": "The added atoms lie on the surface, and break none of its back bonds.", "r²SCAN+rVV10": -0.5, "RPBE": -0.36, "rev-vdW-DF2": -0.46, "HSE06": -0.48}], "agreement": {"margin": 0.03, "all methods": {"on_each_member's_sign": {"agree": 3, "disagree": 0}, "on_each_pair's_order": {"agree": 2, "disagree": 0, "too_close_to_tell": 1}}, "RPBE against r²SCAN+rVV10": {"on_each_member's_sign": {"agree": 3, "disagree": 0}, "on_each_pair's_order": {"agree": 2, "disagree": 0, "too_close_to_tell": 1}, "mean_difference": 0.0467, "mean_absolute_difference_as_percent_of_the_mean_size": 27.0, "mean_absolute_difference_in_changes_between_members_as_percent_of_their_mean_size": 81.5}, "rev-vdW-DF2 against r²SCAN+rVV10": {"on_each_member's_sign": {"agree": 3, "disagree": 0}, "on_each_pair's_order": {"agree": 3, "disagree": 0}, "mean_difference": 0.0367, "mean_absolute_difference_as_percent_of_the_mean_size": 9.9, "mean_absolute_difference_in_changes_between_members_as_percent_of_their_mean_size": 3.7}, "HSE06 against r²SCAN+rVV10": {"on_each_member's_sign": {"agree": 3, "disagree": 0}, "on_each_pair's_order": {"agree": 3, "disagree": 0}, "mean_difference": -0.00333, "mean_absolute_difference_as_percent_of_the_mean_size": 4.5, "mean_absolute_difference_in_changes_between_members_as_percent_of_their_mean_size": 14.8}}}, {"quantity": "the rise of the vacuum level over the slab's inside, in eV", "methods_and_checks": ["r²SCAN+rVV10, on the lowest structures that a search on learned potentials and DFT's relaxations found. A mean or a change counts from the starting surface. RPBE, rev-vdW-DF2 and HSE06 are single points on the r²SCAN+rVV10 structures and lattice, and of those only rev-vdW-DF2 has dispersion. The cell keeps the untreated lattice, so a modified layer can be strained. Energies have no zero-point, thermal or spin–orbit terms, and none is a barrier. These values haven't been checked against measurements."], "members": [{"member": "F", "r²SCAN+rVV10": 0.16, "RPBE": 0.16, "rev-vdW-DF2": 0.16, "HSE06": 0.17}, {"member": "Cl", "r²SCAN+rVV10": 0.19, "RPBE": 0.19, "rev-vdW-DF2": 0.18, "HSE06": 0.18}, {"member": "Br", "r²SCAN+rVV10": 0.18, "RPBE": 0.17, "rev-vdW-DF2": 0.16, "HSE06": 0.18}], "agreement": {"margin": 0.03, "all methods": {"on_each_member's_sign": {"agree": 3, "disagree": 0}, "on_each_pair's_order": {"agree": 0, "disagree": 0, "too_close_to_tell": 3}}, "RPBE against r²SCAN+rVV10": {"on_each_member's_sign": {"agree": 3, "disagree": 0}, "on_each_pair's_order": {"agree": 0, "disagree": 0, "too_close_to_tell": 3}, "mean_difference": -0.00333, "mean_absolute_difference_as_percent_of_the_mean_size": 1.9, "mean_absolute_difference_in_changes_between_members_as_percent_of_their_mean_size": null}, "rev-vdW-DF2 against r²SCAN+rVV10": {"on_each_member's_sign": {"agree": 3, "disagree": 0}, "on_each_pair's_order": {"agree": 0, "disagree": 0, "too_close_to_tell": 3}, "mean_difference": -0.01, "mean_absolute_difference_as_percent_of_the_mean_size": 5.7, "mean_absolute_difference_in_changes_between_members_as_percent_of_their_mean_size": null}, "HSE06 against r²SCAN+rVV10": {"on_each_member's_sign": {"agree": 3, "disagree": 0}, "on_each_pair's_order": {"agree": 0, "disagree": 0, "too_close_to_tell": 3}, "mean_difference": 0.0, "mean_absolute_difference_as_percent_of_the_mean_size": 3.8, "mean_absolute_difference_in_changes_between_members_as_percent_of_their_mean_size": null}}}]}